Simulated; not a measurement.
{"formula": "Sr2EuTeO6", "space_group": "P2_1/c", "property": "Bader charges", "method": {"name": "r²SCAN, with Bader's analysis of the density", "program": "our DFT code", "known_error": "In our tests on over 100 crystals, our DFT code's and VASP's mean charges of an element differed by 0.01 e in the median, and by about 0.3 e at most, in perchlorates, where our DFT code's match a calculation with all the electrons."}, "notes": ["A Bader charge is not an oxidation state: in a salt it's usually smaller, and in an alloy it also counts how the atoms share the space.", "Our own script averages the atoms' charges, and gives any maximum of the density on a bond between two like atoms of a non-metal or metalloid to those atoms.", "Electrons between the atoms, as in an electride, count as an atom's unless the density has a maximum there.", "The values leave out spin–orbit coupling.", "The remaining notes are on the crystal's structure and ground state.", "r²SCAN can make the volume of a compound of divalent Eu 5% too small.", "r²SCAN can choose the wrong magnetic order in a metal."], "caution": "The crystal's structure or ground state is in some doubt; see the notes after the results.", "structure": {"cell": {"a": 5.876, "b": 6.031, "c": 10.217, "beta": 124.85}, "sites": [["Sr", "4e", 0.2609, 0.0453, 0.7487], ["Eu", "2a", 0, 0, 0], ["Te", "2d", 0.5, 0, 0.5], ["O", "4e", 0.1835, 0.0372, 0.2771], ["O", "4e", 0.2757, 0.6832, 0.0441], ["O", "4e", 0.3793, 0.2335, 0.0563]], "relaxed_in": "r²SCAN", "starting_structure": "a guess, made by putting other elements into another crystal's structure, and relaxing or resizing it with learned potentials"}, "values": {"mean_charges_e": {"Sr": 1.62, "Eu": 1.68, "Te": 3.25, "O": -1.36}, "mean_basin_volumes_Å3": {"Sr": 17.1, "Eu": 16.8, "Te": 9.0, "O": 14.8}}, "ground_state": {"method": "r²SCAN", "program": "our DFT code", "energy_above_hull_meV_per_atom": 62, "magnetic_order": "ferromagnetic", "kind_of_order_is_decided_in_this_method": false}, "notes_on_the_results": {"notes": ["The remaining notes are on the crystal's structure and ground state.", "The magnetic order is undecided, since the lowest states are too close to rank with confidence.", "r²SCAN puts europium's filled 4f states too high, which often closes a gap, and then makes its magnetic order unreliable. In that functional the crystal's electrons nearly fill whole bands, so the real one may well be a semiconductor.", "Spin–orbit coupling takes the ground state's density of states at the Fermi level from 0.10 to 0.03 per eV per atom."]}, "run_times": {"this_property": ["Our DFT code, r²SCAN single point with Bader charges (20 atoms, 288 k-points, spin-polarised): 2.1 min on 16 vCPUs (Intel Xeon)."]}}